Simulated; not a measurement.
{"formula": "ScAl3Ge3", "space_group": "R-3", "property": "orbital make-up of the electronic states", "method": {"name": "r²SCAN, with Löwdin's projections of the states", "program": "our DFT code", "known_error": "In our tests on 61 crystals, our DFT code and VASP agreed within 0.05 eV on a centre and 1 point on a share nine times in ten, but another choice of orbitals often changes a share by 10 to 60% of itself, and typically moves a centre by 0.1 eV, or by 0.3 for an early metal's d and 0.7 for a metal's p."}, "notes": ["Our DFT code projects the states on free atoms' orbitals, made orthogonal by Löwdin's method, and our own script averages over energy, so counts and shares are approximate.", "A shell's centre is the mean energy of the middle 80% of its filled states, over all its element's atoms, and its marks are the means around their 10% and 90% points. Its count includes its share of the bonds, so a formally empty shell has one too.", "Energies are from the Fermi level, and states are counted down to −17 eV. A shell may have gaps between its marks, so its centre is a mean and needn't be a level. Weight in a distant band can pull a mark far out, and the centre too.", "Densities of states are of both spins, and are converged to about 5%, except beside narrow peaks and in dips. Those at the Fermi level are averaged over about 0.1 eV, so beside a steep edge they take in its tail.", "The rest of the states lies in shells that aren't named, such as most elements' outer s, or in no orbital, as between the atoms. Most metals' empty p shells aren't projected on, so their neighbours' counts and shares take in part of that weight.", "The d shell of Sc is wide enough to take in part of the neighbours' states, so its weight in the filled states and at the Fermi level can be too high."], "structure": {"cell": {"a": 7.097, "c": 19.685}, "sites": [["Sc", "6c", 0, 0, 0.1664], ["Al", "18f", 0.0007, 0.3375, 0.2875], ["Ge", "18f", -0.001, 0.3311, 0.755]], "relaxed_in": "r²SCAN", "starting_structure": "a guess, made by putting other elements into another crystal's structure, and relaxing or resizing it with learned potentials"}, "values": {"filled_shells": {"Sc 3d": {"electrons_per_atom": 1.8, "centre_eV": -2.62, "lower_mark_eV": -6.7, "upper_mark_eV": -0.9}, "Al 3p": {"electrons_per_atom": 1.9, "centre_eV": -4.96, "lower_mark_eV": -10.1, "upper_mark_eV": -1.7}, "Ge 4s": {"electrons_per_atom": 1.3, "centre_eV": -8.93, "lower_mark_eV": -11.0, "upper_mark_eV": -4.0}, "Ge 4p": {"electrons_per_atom": 3.2, "centre_eV": -3.16, "lower_mark_eV": -6.0, "upper_mark_eV": -1.1}}, "states_at_the_fermi_level_per_eV_per_atom": 0.16, "mean_states_per_eV_per_atom_in_ranges_from_the_fermi_level": {"−1.5 to 0 eV": 0.27, "−0.3 to 0 eV": 0.087, "0 to 0.3 eV": 0.2, "0 to 1.5 eV": 0.47}, "shares_at_the_fermi_level_percent": {"Sc 3d": 33, "Ge 4p": 25, "Al 3p": 16, "Ge 4s": 4, "the rest": 22}, "states_at_the_fermi_level_per_eV_per_atom_of_its_element": {"Sc 3d": 0.36, "Al 3p": 0.059, "Ge 4s": 0.015, "Ge 4p": 0.093}}, "ground_state": {"method": "r²SCAN", "program": "our DFT code", "energy_above_hull_meV_per_atom": 0, "magnetic_order": "none"}, "notes_on_the_results": {"notes": ["Within 1.5 eV of the Fermi level the density of states, per eV and atom and averaged over about 0.1 eV, is highest (0.92) at +1.45 eV. Within 1.5 eV of the Fermi level it is lowest (0.074) at −0.20 eV."]}, "run_times": {"this_property": ["Our DFT code, r²SCAN single point with density of states (14 atoms, 6×6×6 k-mesh, 11×11×11 k-mesh for the density of states): 34 s on 16 vCPUs (AMD EPYC)."]}}